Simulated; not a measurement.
{"formula": "Cs2RbVO4", "space_group": "P2_1/m", "property": "Bader charges", "method": {"name": "r²SCAN, with Bader's analysis of the density", "program": "our DFT code", "known_error": "In our tests on over 100 crystals, our DFT code's and VASP's mean charges of an element differed by 0.01 e in the median, and by about 0.3 e at most, in perchlorates, where our DFT code's match a calculation with all the electrons."}, "notes": ["A Bader charge is not an oxidation state: in a salt it's usually smaller, and in an alloy it also counts how the atoms share the space.", "Our own script averages the atoms' charges, and gives any maximum of the density on a bond between two like atoms of a non-metal or metalloid to those atoms.", "The remaining notes are on the crystal's structure and ground state.", "In a chromate or an alkali metal's vanadate, the gap in r²SCAN can be too wide, as four were by 15 to 23% in our tests."], "structure": {"cell": {"a": 6.868, "b": 6.436, "c": 8.268, "beta": 90.98}, "sites": [["Cs", "2e", 0.0829, 0.25, 0.173], ["Cs", "2e", 0.6816, 0.25, 0.4913], ["Rb", "2e", 0.6083, 0.25, 0.9579], ["V", "2e", 0.1798, 0.25, 0.7254], ["O", "2e", 0.198, 0.25, 0.52], ["O", "2e", 0.9405, 0.25, 0.784], ["O", "4f", 0.2942, 0.0334, 0.8045]], "relaxed_in": "r²SCAN", "starting_structure": "a guess, made by putting other elements into another crystal's structure, and relaxing or resizing it with learned potentials"}, "values": {"mean_charges_e": {"Cs": 0.86, "Rb": 0.85, "V": 2.21, "O": -1.19}, "mean_basin_volumes_Å3": {"Cs": 36.5, "Rb": 25.5, "V": 7.6, "O": 18.9}}, "ground_state": {"method": "r²SCAN", "program": "our DFT code", "energy_above_hull_meV_per_atom": 4, "magnetic_order": "none"}, "run_times": {"this_property": ["Our DFT code, r²SCAN single point with Bader charges (16 atoms, 120 k-points): 10 s on 16 vCPUs (Intel Xeon)."]}}